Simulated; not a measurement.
{"step": "CH2OH* → CH2* + OH*", "face": "PtSi(011)", "method": "r²SCAN+rVV10 single points in two plane-wave PAW programs, our DFT code and VASP 6.6.1 (at 600 eV, mostly on its GW or hard potentials, with real-space projectors and from a rough start in RPBE), on a saddle and the minima on its two sides, as rev-vdW-DF2 made them from a learned potential's path. They share the slab of 96 atoms, the k-mesh and the smearing. Both values are without spin, so that they can be compared. rev-vdW-DF2 found no moment at the saddle, though r²SCAN may have a lower, magnetic state. The minima needn't be the lowest states of the reactants and products, and a star marks what is adsorbed. This tests the programs, and says nothing of the functional's own error.", "bonded": {"before": "C to 1 Si", "top": "C to 1 Si; O to 1 Si", "after": "C to 1 Si; O to 1 Si"}, "top_above_the_minimum_before_it_eV": {"our DFT code": 0.607, "VASP": 0.615, "difference": "0.008 eV, 1.3% of their mean size"}, "top_above_the_minimum_after_it_eV": {"our DFT code": 1.54, "VASP": 1.538, "difference": "0.002 eV, 0.1% of their mean size"}, "run_times": ["r²SCAN+rVV10 single point on a slab in our DFT code, with a search for lower electronic states, 3 runs (101 atoms): 153 to 809 s each on 16 vCPUs (AMD EPYC, Intel Xeon)."]}